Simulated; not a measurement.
{"formula": "Ca2PaIr2", "space_group": "C2/c", "property": "Bader charges", "method": {"name": "r²SCAN, with Bader's analysis of the density", "program": "our DFT code", "known_error": "In our tests on over 100 crystals, our DFT code's and VASP's mean charges of an element differed by 0.01 e in the median, and by about 0.3 e at most, in perchlorates, where our DFT code's match a calculation with all the electrons."}, "notes": ["A Bader charge is not an oxidation state: in a salt it's usually smaller, and in an alloy it also counts how the atoms share the space.", "Our own script averages the atoms' charges, and gives any maximum of the density on a bond between two like atoms of a non-metal or metalloid to those atoms.", "Electrons between the atoms, as in an electride, count as an atom's unless the density has a maximum there.", "The values leave out spin–orbit coupling.", "The remaining notes are on the crystal's structure and ground state.", "Few compounds of Pa have been made, so a missing competing phase is likelier than usual.", "DFT can miss strong correlation in the 5f bands of protactinium, so the real states at the Fermi level may be quite different."], "structure": {"cell": {"a": 11.053, "b": 6.344, "c": 7.229, "beta": 98.71}, "sites": [["Ca", "8f", 0.1533, 0.1118, 0.1442], ["Pa", "4e", 0, 0.5666, 0.25], ["Ir", "8f", 0.1482, 0.35, 0.513]], "relaxed_in": "r²SCAN", "starting_structure": "a guess, made by putting other elements into another crystal's structure, and relaxing or resizing it with learned potentials"}, "values": {"mean_charges_e": {"Ca": 1.34, "Pa": 1.13, "Ir": -1.91}, "mean_basin_volumes_Å3": {"Ca": 15.2, "Pa": 26.5, "Ir": 34.1}}, "ground_state": {"method": "r²SCAN", "program": "our DFT code", "energy_above_hull_meV_per_atom": 0, "magnetic_order": "none"}, "run_times": {"this_property": ["Our DFT code, r²SCAN single point with Bader charges (10 atoms, 384 k-points): 45 s on 16 vCPUs (Intel Xeon)."]}}